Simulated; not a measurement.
{"formula": "HfAgSi", "space_group": "P-6m2", "property": "Bader charges", "method": {"name": "r²SCAN, with Bader's analysis of the density", "program": "our DFT code", "known_error": "In our tests on over 100 crystals, our DFT code's and VASP's mean charges of an element differed by 0.01 e in the median, and by about 0.3 e at most, in perchlorates, where our DFT code's match a calculation with all the electrons."}, "notes": ["A Bader charge is not an oxidation state: in a salt it's usually smaller, and in an alloy it also counts how the atoms share the space.", "Our own script averages the atoms' charges, and gives any maximum of the density on a bond between two like atoms of a non-metal or metalloid to those atoms.", "Electrons between the atoms, as in an electride, count as an atom's unless the density has a maximum there.", "The values leave out spin–orbit coupling."], "caution": "The crystal's structure or ground state is in some doubt; see the notes after the results.", "structure": {"cell": {"a": 4.332, "c": 3.144}, "sites": [["Hf", "1a", 0, 0, 0], ["Ag", "1d", "1/3", "2/3", 0.5], ["Si", "1f", "2/3", "1/3", 0.5]], "relaxed_in": "r²SCAN", "starting_structure": "a guess, made by putting other elements into a known structure and scaling its cell"}, "values": {"mean_charges_e": {"Hf": 1.46, "Ag": -0.84, "Si": -0.62}, "mean_basin_volumes_Å3": {"Hf": 14.5, "Ag": 18.6, "Si": 17.9}}, "ground_state": {"method": "r²SCAN", "program": "our DFT code", "energy_above_hull_meV_per_atom": 350, "magnetic_order": "none"}, "notes_on_the_results": {"notes": ["The remaining notes are on the crystal's structure and ground state.", "The crystal's relaxation moved far from the starting structure."]}, "run_times": {"this_property": ["Our DFT code, r²SCAN single point with Bader charges (3 atoms, 4,725 k-points): 19 s on 4 vCPUs (AMD EPYC)."]}}